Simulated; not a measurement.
{"series": "Adsorption of H2S on amorphous HfO₂", "what_changes": "how the surface is ended", "about": "These values are gathered from the members' own records, and the series may have further members that aren't given here. A pair of members is compared in the methods that have both. The methods disagree on it if two put it in opposite orders, each by more than any stated margin, and it's otherwise too close to tell if one is within that margin. Signs are counted likewise. A percentage is null where the mean size is within the margin. Agreement between methods doesn't show that they're right.", "quantities": [{"quantity": "adsorption energy, in eV", "methods_and_checks": ["Plane-wave PAW DFT, with one adsorbate in a periodic slab's cell. A learned potential proposed the poses, r²SCAN+rVV10 relaxed the best, and the other functionals took its lowest structure, which they relaxed again on metals and left as it was elsewhere, so another form may be lower in them. Each value is for the lowest structure found in which the adsorbate stays whole, counted from the clean slab and the free adsorbate, and is negative for binding. A member that reacted in every start, or in effect in its lowest structure, is missing. Reactions weren't searched for and no barrier was calculated, so a member with no remark on a lower product may be only metastable too. Members can also differ in their cell, as each one's coverage shows, and unlike surfaces in their slab's thickness and in how fully they're ended."], "members": [{"member": "bare amorphous HfO₂", "note": "0.8 per nm²; S bonded to the surface's Hf at 2.75 Å, hydrogen-bonded; the search also met a lower product of a reaction, at -2.12 eV in r²SCAN+rVV10; its class is unchecked against measurements", "r²SCAN+rVV10": -1.12, "rev-vdW-DF2": -0.99, "RPBE-D3": -0.88, "HSE06-D3": -1.15, "ωB97M-V": -1.03}, {"member": "amorphous HfO₂ with 6.7 F per nm²", "note": "0.8 per nm²; S bonded to the surface's Hf at 2.80 Å; counted from a metastable form of the clean slab; its class is unchecked against measurements", "r²SCAN+rVV10": -0.89, "rev-vdW-DF2": -0.77, "RPBE-D3": -0.73, "HSE06-D3": -0.9, "ωB97M-V": -0.82}, {"member": "amorphous HfO₂ with 6.7 OH per nm²", "note": "0.8 per nm²; S bonded to the surface's Hf at 3.04 Å, reaching below the outermost atoms; its class is unchecked against measurements", "r²SCAN+rVV10": -0.63, "rev-vdW-DF2": -0.55, "RPBE-D3": -0.56, "HSE06-D3": -0.7, "ωB97M-V": -0.65}], "agreement": {"margin": 0.05, "all methods": {"on_each_member's_sign": {"agree": 3, "disagree": 0}, "on_each_pair's_order": {"agree": 3, "disagree": 0}}, "rev-vdW-DF2 against r²SCAN+rVV10": {"on_each_member's_sign": {"agree": 3, "disagree": 0}, "on_each_pair's_order": {"agree": 3, "disagree": 0}, "mean_difference": 0.11, "mean_absolute_difference_as_percent_of_the_mean_size": 12.5, "mean_absolute_difference_in_changes_between_members_as_percent_of_their_mean_size": 10.2}, "RPBE-D3 against r²SCAN+rVV10": {"on_each_member's_sign": {"agree": 3, "disagree": 0}, "on_each_pair's_order": {"agree": 3, "disagree": 0}, "mean_difference": 0.157, "mean_absolute_difference_as_percent_of_the_mean_size": 17.8, "mean_absolute_difference_in_changes_between_members_as_percent_of_their_mean_size": 34.7}, "HSE06-D3 against r²SCAN+rVV10": {"on_each_member's_sign": {"agree": 3, "disagree": 0}, "on_each_pair's_order": {"agree": 3, "disagree": 0}, "mean_difference": -0.0367, "mean_absolute_difference_as_percent_of_the_mean_size": 4.2, "mean_absolute_difference_in_changes_between_members_as_percent_of_their_mean_size": 12.2}, "ωB97M-V against r²SCAN+rVV10": {"on_each_member's_sign": {"agree": 3, "disagree": 0}, "on_each_pair's_order": {"agree": 3, "disagree": 0}, "mean_difference": 0.0467, "mean_absolute_difference_as_percent_of_the_mean_size": 6.8, "mean_absolute_difference_in_changes_between_members_as_percent_of_their_mean_size": 22.4}}}]}